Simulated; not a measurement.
{"formula": "La2Au3Al4Si2", "space_group": "Cmmm", "property": "orbital make-up of the electronic states", "method": {"name": "r²SCAN, with Löwdin's projections of the states", "program": "our DFT code", "known_error": "In our tests on 61 crystals, our DFT code and VASP agreed within 0.05 eV on a centre and 1 point on a share nine times in ten, but another choice of orbitals often changes a share by 10 to 60% of itself, and typically moves a centre by 0.1 eV, or by 0.3 for an early metal's d and 0.7 for a metal's p."}, "notes": ["Our DFT code projects the states on free atoms' orbitals, made orthogonal by Löwdin's method, and our own script averages over energy, so counts and shares are approximate.", "A shell's centre is the mean energy of the middle 80% of its filled states, over all its element's atoms, and its marks are the means around their 10% and 90% points. Its count includes its share of the bonds, so a formally empty shell has one too.", "Energies are from the Fermi level, and states are counted down to −12 eV, or −17 for La 5d, Al 3p and Si 3p. A shell may have gaps between its marks, so its centre is a mean and needn't be a level. Weight in a distant band can pull a mark far out, and the centre too.", "Densities of states are of both spins, and are converged to about 5%, except beside narrow peaks and in dips. Those at the Fermi level are averaged over about 0.1 eV, so beside a steep edge they take in its tail.", "The rest of the states lies in shells that aren't named, such as most elements' outer s, or in no orbital, as between the atoms. Most metals' empty p shells aren't projected on, so their neighbours' counts and shares take in part of that weight.", "The d shell of La is wide enough to take in part of the neighbours' states, so its weight in the filled states and at the Fermi level can be too high.", "The f shell of La is empty in the free atom, so its count is mixed in from other states, and its weight in the filled states and at the Fermi level depends much on the projection.", "These states are calculated without spin–orbit coupling, which would split Au 5d."], "structure": {"cell": {"a": 4.298, "b": 23.945, "c": 4.337}, "sites": [["La", "4i", 0, 0.1756, 0], ["Au", "2a", 0, 0, 0], ["Au", "4j", 0, 0.3784, 0.5], ["Al", "4i", 0, 0.4389, 0], ["Al", "4j", 0, 0.061, 0.5], ["Si", "4j", 0, 0.2748, 0.5]], "relaxed_in": "r²SCAN", "starting_structure": "a guess, made by putting other elements into another crystal's structure, and relaxing or resizing it with learned potentials"}, "values": {"filled_shells": {"La 5d": {"electrons_per_atom": 2.2, "centre_eV": -2.41, "lower_mark_eV": -7.3, "upper_mark_eV": -0.3}, "La 4f": {"electrons_per_atom": 0.2, "centre_eV": -1.91, "lower_mark_eV": -6.0, "upper_mark_eV": -0.2}, "Au 5d": {"electrons_per_atom": 9.5, "centre_eV": -5.84, "lower_mark_eV": -7.0, "upper_mark_eV": -4.6}, "Al 3p": {"electrons_per_atom": 2.2, "centre_eV": -3.56, "lower_mark_eV": -7.8, "upper_mark_eV": -0.6}, "Si 3p": {"electrons_per_atom": 2.9, "centre_eV": -3.06, "lower_mark_eV": -7.0, "upper_mark_eV": -0.9}}, "states_at_the_fermi_level_per_eV_per_atom": 0.34, "mean_states_per_eV_per_atom_in_ranges_from_the_fermi_level": {"−1.5 to 0 eV": 0.48, "−0.3 to 0 eV": 0.39, "0 to 0.3 eV": 0.34, "0 to 1.5 eV": 0.28}, "shares_at_the_fermi_level_percent": {"La 5d": 35, "Al 3p": 32, "Si 3p": 10, "Au 5d": 5, "La 4f": 4, "the rest": 15}, "states_at_the_fermi_level_per_eV_per_atom_of_its_element": {"La 5d": 0.66, "La 4f": 0.072, "Au 5d": 0.062, "Al 3p": 0.29, "Si 3p": 0.18}}, "ground_state": {"method": "r²SCAN", "program": "our DFT code", "energy_above_hull_meV_per_atom": 0, "magnetic_order": "none"}, "notes_on_the_results": {"notes": ["Within 1.5 eV of the Fermi level the density of states, per eV and atom and averaged over about 0.1 eV, is highest (0.65) at −1.40 eV. It stays above half of that from −2.73 to +0.23 eV, which reaches beyond those 1.5 eV. Within 1.5 eV of the Fermi level it is lowest (0.20) at +0.75 eV."]}, "run_times": {"this_property": ["Our DFT code, r²SCAN single point with density of states (11 atoms, 648 k-points, 3,840-point k-mesh for the density of states): 52 s on 16 vCPUs (AMD EPYC)."]}}